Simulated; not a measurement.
{"series": "Diffusion of Ni along the Σ7 (321)[-111] symmetric tilt boundary of metals", "what_changes": "the host", "about": "These values are gathered from the members' own records, and the series may have further members that aren't given here. A pair of members is compared in the methods that have both. The methods disagree on it if two put it in opposite orders, each by more than any stated margin, and it's otherwise too close to tell if one is within that margin. Signs are counted likewise. A percentage is null where the mean size is within the margin. Agreement between methods doesn't show that they're right.", "quantities": [{"quantity": "activation energy in the easiest direction, in eV", "methods_and_checks": ["r²SCAN forms and saddles in the DFT code, from a learned potential's search, with the other methods as single points on those structures, scaled to their own lattices. They're at 0 K, with one defect in a small periodic cell. Each activation energy counts from the lowest state in its own cell, so a boundary that binds the mover can have a higher one than the crystal and still carry more. H, B, C, N and O were made to travel only as interstitials. This sort missed its lab check, of activation energies in metals. Differences between guests in one metal were off by 0.41 eV, or 148% of their measured size. Differences between metals' self-diffusion were off by 0.50 eV, or 54% of their measured size. Most guests' measurements are of the triple product, which includes segregation, and were compared with the route's top over the guest in the perfect crystal. The median of three of our higher-energy boundaries stood for a polycrystal. Each was taken in its easiest direction, though a real polycrystal needs the harder ones too."], "members": [{"member": "Al (fcc)", "note": "For Ni in place of Al, with one Al vacancy, at the boundary: the host can rebuild around it into a structure that is 0.12 eV lower in r²SCAN, at the relaxations' settings. That was set aside, so its forms here are only metastable, and a route through rebuilt ones might have a lower top.", "r²SCAN": 1.31, "PBEsol": 1.16, "RPBE": 1.06}, {"member": "Cu (fcc)", "r²SCAN": 1.2, "PBEsol": 1.26, "RPBE": 1.05}, {"member": "Mo (bcc)", "r²SCAN": 1.05, "PBEsol": 1.08, "RPBE": 1.0}, {"member": "Rh (fcc)", "r²SCAN": 1.96, "PBEsol": 2.18, "RPBE": 1.8}, {"member": "W (bcc)", "r²SCAN": 0.79, "PBEsol": 0.8, "RPBE": 0.77}], "agreement": {"margin": 0.05, "all methods": {"on_each_member's_sign": {"agree": 5, "disagree": 0}, "on_each_pair's_order": {"agree": 8, "disagree": 1, "too_close_to_tell": 1}}, "PBEsol against r²SCAN": {"on_each_member's_sign": {"agree": 5, "disagree": 0}, "on_each_pair's_order": {"agree": 9, "disagree": 1}, "mean_difference": 0.034, "mean_absolute_difference_as_percent_of_the_mean_size": 7.4, "mean_absolute_difference_in_changes_between_members_as_percent_of_their_mean_size": 30.4}, "RPBE against r²SCAN": {"on_each_member's_sign": {"agree": 5, "disagree": 0}, "on_each_pair's_order": {"agree": 8, "disagree": 0, "too_close_to_tell": 2}, "mean_difference": -0.126, "mean_absolute_difference_as_percent_of_the_mean_size": 10.0, "mean_absolute_difference_in_changes_between_members_as_percent_of_their_mean_size": 21.9}}}, {"quantity": "segregation energy of the lowest state, in eV (negative where it's bound)", "methods_and_checks": ["r²SCAN forms and saddles in the DFT code, from a learned potential's search, with the other methods as single points on those structures, scaled to their own lattices. They're at 0 K, with one defect in a small periodic cell. Each activation energy counts from the lowest state in its own cell, so a boundary that binds the mover can have a higher one than the crystal and still carry more. H, B, C, N and O were made to travel only as interstitials. This sort missed its lab check, of activation energies in metals. Differences between guests in one metal were off by 0.41 eV, or 148% of their measured size. Differences between metals' self-diffusion were off by 0.50 eV, or 54% of their measured size. Most guests' measurements are of the triple product, which includes segregation, and were compared with the route's top over the guest in the perfect crystal. The median of three of our higher-energy boundaries stood for a polycrystal. Each was taken in its easiest direction, though a real polycrystal needs the harder ones too."], "members": [{"member": "Al (fcc)", "note": "For Ni in place of Al, with one Al vacancy, at the boundary: the host can rebuild around it into a structure that is 0.12 eV lower in r²SCAN, at the relaxations' settings. That was set aside, so its forms here are only metastable, and a route through rebuilt ones might have a lower top.", "r²SCAN": -0.85, "PBEsol": -0.85, "RPBE": -0.72}, {"member": "Cu (fcc)", "r²SCAN": 0.0, "PBEsol": 0.0, "RPBE": 0.0}, {"member": "Mo (bcc)", "r²SCAN": -1.34, "PBEsol": -1.29, "RPBE": -1.16}, {"member": "Rh (fcc)", "r²SCAN": -0.23, "PBEsol": -0.33, "RPBE": -0.24}, {"member": "W (bcc)", "r²SCAN": -1.43, "PBEsol": -1.36, "RPBE": -1.23}], "agreement": {"margin": 0.05, "all methods": {"on_each_member's_sign": {"agree": 4, "disagree": 0, "too_close_to_tell": 1}, "on_each_pair's_order": {"agree": 10, "disagree": 0}}, "PBEsol against r²SCAN": {"on_each_member's_sign": {"agree": 4, "disagree": 0, "too_close_to_tell": 1}, "on_each_pair's_order": {"agree": 10, "disagree": 0}, "mean_difference": 0.004, "mean_absolute_difference_as_percent_of_the_mean_size": 5.7, "mean_absolute_difference_in_changes_between_members_as_percent_of_their_mean_size": 9.8}, "RPBE against r²SCAN": {"on_each_member's_sign": {"agree": 4, "disagree": 0, "too_close_to_tell": 1}, "on_each_pair's_order": {"agree": 10, "disagree": 0}, "mean_difference": 0.1, "mean_absolute_difference_as_percent_of_the_mean_size": 13.5, "mean_absolute_difference_in_changes_between_members_as_percent_of_their_mean_size": 15.1}}}, {"quantity": "activation energy in the easiest direction less the perfect crystal's, in eV", "methods_and_checks": ["r²SCAN forms and saddles in the DFT code, from a learned potential's search, with the other methods as single points on those structures, scaled to their own lattices. They're at 0 K, with one defect in a small periodic cell. Each activation energy counts from the lowest state in its own cell, so a boundary that binds the mover can have a higher one than the crystal and still carry more. H, B, C, N and O were made to travel only as interstitials. This sort missed its lab check, of activation energies in metals. Differences between guests in one metal were off by 0.41 eV, or 148% of their measured size. Differences between metals' self-diffusion were off by 0.50 eV, or 54% of their measured size. Most guests' measurements are of the triple product, which includes segregation, and were compared with the route's top over the guest in the perfect crystal. The median of three of our higher-energy boundaries stood for a polycrystal. Each was taken in its easiest direction, though a real polycrystal needs the harder ones too."], "members": [{"member": "Al (fcc)", "note": "For Ni in place of Al, with one Al vacancy, at the boundary: the host can rebuild around it into a structure that is 0.12 eV lower in r²SCAN, at the relaxations' settings. That was set aside, so its forms here are only metastable, and a route through rebuilt ones might have a lower top.", "r²SCAN": -0.44, "PBEsol": -0.47, "RPBE": -0.39}, {"member": "Cu (fcc)", "r²SCAN": -1.08, "PBEsol": -1.12, "RPBE": -0.93}, {"member": "Mo (bcc)", "r²SCAN": -2.99, "PBEsol": -2.78, "RPBE": -2.63}, {"member": "Rh (fcc)", "r²SCAN": -1.47, "PBEsol": -1.59, "RPBE": -1.39}, {"member": "W (bcc)", "r²SCAN": -4.28, "PBEsol": -3.97, "RPBE": -3.76}], "agreement": {"margin": 0.05, "all methods": {"on_each_member's_sign": {"agree": 5, "disagree": 0}, "on_each_pair's_order": {"agree": 10, "disagree": 0}}, "PBEsol against r²SCAN": {"on_each_member's_sign": {"agree": 5, "disagree": 0}, "on_each_pair's_order": {"agree": 10, "disagree": 0}, "mean_difference": 0.066, "mean_absolute_difference_as_percent_of_the_mean_size": 6.9, "mean_absolute_difference_in_changes_between_members_as_percent_of_their_mean_size": 11.6}, "RPBE against r²SCAN": {"on_each_member's_sign": {"agree": 5, "disagree": 0}, "on_each_pair's_order": {"agree": 10, "disagree": 0}, "mean_difference": 0.232, "mean_absolute_difference_as_percent_of_the_mean_size": 11.3, "mean_absolute_difference_in_changes_between_members_as_percent_of_their_mean_size": 12.7}}}, {"quantity": "activation energy of that mover's dilute flux in the easiest direction less the perfect crystal's, in eV (with the segregation energy counted)", "methods_and_checks": ["r²SCAN forms and saddles in the DFT code, from a learned potential's search, with the other methods as single points on those structures, scaled to their own lattices. They're at 0 K, with one defect in a small periodic cell. Each activation energy counts from the lowest state in its own cell, so a boundary that binds the mover can have a higher one than the crystal and still carry more. H, B, C, N and O were made to travel only as interstitials. This sort missed its lab check, of activation energies in metals. Differences between guests in one metal were off by 0.41 eV, or 148% of their measured size. Differences between metals' self-diffusion were off by 0.50 eV, or 54% of their measured size. Most guests' measurements are of the triple product, which includes segregation, and were compared with the route's top over the guest in the perfect crystal. The median of three of our higher-energy boundaries stood for a polycrystal. Each was taken in its easiest direction, though a real polycrystal needs the harder ones too."], "members": [{"member": "Al (fcc)", "note": "For Ni in place of Al, with one Al vacancy, at the boundary: the host can rebuild around it into a structure that is 0.12 eV lower in r²SCAN, at the relaxations' settings. That was set aside, so its forms here are only metastable, and a route through rebuilt ones might have a lower top.", "r²SCAN": -1.3, "PBEsol": -1.32, "RPBE": -1.1}, {"member": "Cu (fcc)", "r²SCAN": -1.08, "PBEsol": -1.12, "RPBE": -0.93}, {"member": "Mo (bcc)", "r²SCAN": -4.33, "PBEsol": -4.08, "RPBE": -3.79}, {"member": "Rh (fcc)", "r²SCAN": -1.7, "PBEsol": -1.91, "RPBE": -1.63}, {"member": "W (bcc)", "r²SCAN": -5.71, "PBEsol": -5.33, "RPBE": -4.99}], "agreement": {"margin": 0.05, "all methods": {"on_each_member's_sign": {"agree": 5, "disagree": 0}, "on_each_pair's_order": {"agree": 10, "disagree": 0}}, "PBEsol against r²SCAN": {"on_each_member's_sign": {"agree": 5, "disagree": 0}, "on_each_pair's_order": {"agree": 10, "disagree": 0}, "mean_difference": 0.072, "mean_absolute_difference_as_percent_of_the_mean_size": 6.4, "mean_absolute_difference_in_changes_between_members_as_percent_of_their_mean_size": 12.0}, "RPBE against r²SCAN": {"on_each_member's_sign": {"agree": 5, "disagree": 0}, "on_each_pair's_order": {"agree": 10, "disagree": 0}, "mean_difference": 0.336, "mean_absolute_difference_as_percent_of_the_mean_size": 11.9, "mean_absolute_difference_in_changes_between_members_as_percent_of_their_mean_size": 13.8}}}]}